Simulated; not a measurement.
{"formula": "CsPd2F6", "space_group": "Fd-3m", "property": "magnetic ordering temperature, exchange couplings and magnons", "method": {"name": "r²SCAN linear response, with a classical Monte Carlo", "program": "The DFT code and UppASD 6.0.2"}, "notes": ["These values belong to the calculated collinear order, which may well not be the real one, and another order would have others.", "The spins are turned slightly, with all the electrons free to relax, and the energy is mapped on E = −Σ J e·e over pairs of unit vectors, so a positive J favours parallel spins.", "The Curie–Weiss temperature is much rougher than an ordering temperature, and can have the wrong sign where couplings compete.", "A coupling's neighbours are the number of such pairs that an atom of its first site has, on average.", "The remaining notes are on the crystal's structure and ground state.", "Without a U, r²SCAN can turn an insulating oxide or halide with moments into a metal.", "r²SCAN can give a metal moments that are too large, or that the real one lacks, and can choose the wrong order."], "caution": "Some of these results are doubtful; see the notes after them.", "structure": {"origin_choice": 2, "cell": {"a": 10.783}, "sites": [["Cs", "8a", 0.125, 0.125, 0.125], ["Pd", "16d", 0.5, 0.5, 0.5], ["F", "48f", 0.4234, 0.125, 0.125]], "relaxed_in": "r²SCAN", "starting_structure": "a guess, made by putting other elements into another crystal's structure, and relaxing or resizing it with learned potentials"}, "values": {"curie_temperature_K": 125, "mean_field_temperature_K": 223, "curie_weiss_temperature_K": 223, "model_keeps_the_order": true, "magnon_bandwidth_meV": 115, "spin_wave_stiffness_meV_Å2": 103, "exchange_stiffness_pJ_per_m": 0.79, "mean_spins_with_what_they_induce_μB": {"Pd": 1.5}, "chief_couplings": [{"pair": "Pd–Pd", "distance_Å": 3.81, "neighbours": 6, "J_meV": 10.9}, {"pair": "Pd–Pd", "distance_Å": 6.6, "neighbours": 12, "J_meV": -0.05}, {"pair": "Pd–Pd", "distance_Å": 7.62, "neighbours": 6, "J_meV": -1.1}, {"pair": "Pd–Pd", "distance_Å": 7.62, "neighbours": 6, "J_meV": 0.0}]}, "ground_state": {"method": "r²SCAN", "program": "dft", "energy_above_hull_meV_per_atom": 30, "magnetic_order": "ferromagnetic"}, "notes_on_the_results": {"notes": ["An oxide or a halide without a gap is often a false metal, whose couplings can be far from the real crystal's.", "In this calculation it is a metal. The moment on F (0.11 μB) counts as induced, and not as a spin. Induced moments are by Hirshfeld's partitioning.", "All of one atom's couplings add up to: Pd +57.6 meV. The model fades them out between 12 and 24 Å, and each sum is of the faded ones, though the chief couplings are given whole.", "In the model this order is stable against every small turn, so no spiral, canting or other order lies lower.", "The magnons are from linear spin-wave theory without anisotropy. The higher magnons would be broadened by the electrons' spin flips.", "The response is on a k-mesh of 343 points, with a smearing of 0.1 eV.", "A metal's distant couplings converge slowly. In our test on 142 metals of up to 16 atoms, by the force theorem, a k-mesh 1.5 times as fine, with the couplings faded out by 36 Å, changed the mean-field temperature by a median 1%. It changed those stiffnesses and magnon speeds that we would give as values by a median 3%, and one in ten by over 14%, and it reversed the order's stability against small turns in 9 of the metals.", "The remaining notes are on the crystal's structure and ground state.", "The crystal's relaxation began in space group Imma with 18 atoms in the primitive cell, and ended within 0.03 Å of the higher symmetry of space group Fd-3m."]}, "run_times": {"this_property": ["r²SCAN single point (18 atoms, 48 k-points, spin-polarised, light settings): 21 s on 4 vCPUs (Intel Xeon).", "r²SCAN single point with exchange couplings (18 atoms, 7×7×7 k-mesh, spin-polarised): 7.7 min on 16 vCPUs (Intel Xeon).", "UppASD, classical Heisenberg Monte Carlo temperature scan with the model's ground state and spin waves (4 spins and 1,468 couplings per cell, supercells of some thousands of spins): 4.7 min on 2 vCPUs (AMD EPYC).", "Together these used 2.2 vCPU-hours."]}}